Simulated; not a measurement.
{"material": "Pnna BiNbO₄(010) on R-3c Al₆Ge₅(10-11)", "family": "junctions of semiconductors and insulators", "design": {"substrate": "Al6Ge5", "film": "BiNbO4", "fit": 1}, "method": "One abrupt interface between two stoichiometric slabs in vacuum, at 0 K, with the film strained to the substrate. Indices are on the axes of each space group's standard setting. Each crystal was relaxed beforehand in r²SCAN+rVV10 in VASP. The learned potential PET-MAD ranked its faces and endings, and with D3 chose the arrangement, and but for magnetic metals and some other magnets set the film's thinning and inner displacements and each slab's far face, which DFT holds as they are. r²SCAN+rVV10 in our DFT code (PAW, 480 eV, dipole correction) relaxed up to 6 Å on each side of the interface, and the same atoms of each slab alone, for up to three pairs of endings. The values are those of the pair with the highest work of separation less the cost of its two cuts, which is the potential's less what the bare slabs gain in DFT. Band edges are those of the unstrained bulk crystals in HSE06, plus any spin–orbit shift, lined up by the atoms' potentials in each slab's middle, and followed to the interface along any field there. The spin–orbit shifts of BiNbO₄ are HSE06's own, on that build. They're how far the whole zone's edges move, against the mean potential, when the coupling is turned on. The spin–orbit shifts of Al₆Ge₅ are from r²SCAN in VASP.", "check_against_measurements": {"summary": "The valence offsets were compared with published measurements on 103 pairs, whatever face was measured, and the conduction offsets on 40, many of them derived from measured gaps. They were 0.91 and 0.93 eV off (root mean square). Half of the valence offsets were within 0.38 eV, but 19 missed by over 1 eV, and the worst by 3.9 eV. Sorted afterwards, those with a face that is said to be made neutral by a partly filled plane, or with a warning of a field, did no better than predicting no change, and those with a gap of over 6 eV were about 1.2 eV off. The work and the dipole are unchecked. About a fifth of the library was added after this comparison: most of its magnets, ordered alloys and semimetals, every crystal of over 24 atoms, and those with Pr, Nd or a noble gas.", "properties": {"valence offset": {"bar": "missed, with a mean error in a change of 0.92 eV, against a bar of 0.35 and 1.76 for predicting no change", "least_change_taken_as_resolved": "0.95 eV"}, "conduction offset": {"bar": "missed, with a mean error in a change of 0.70 eV, against a bar of 0.35 and 1.42 for predicting no change", "least_change_taken_as_resolved": "0.95 eV"}}}, "warnings": ["Nothing tests how far the two crystals would react in time, or whether this interface could be grown. Other faces, endings or oxygen contents can give very different values."], "caution": "Some of these results are doubtful; see the notes after them.", "substrate": {"formula": "Al6Ge5", "space_group": "R-3c", "lattice_lengths_A": [11.421, 11.421, 11.629], "face": "(10-11)", "cells_in_the_ending": 1, "outer_planes_before_relaxing": "Al, AlGe at 0.8 Å, AlGe at 1.3 Å, Ge at 2.0 Å (the cut goes through a plane of Al₂, and leaves it partly filled, with Al)", "on_the_relaxed_bare_face": "each element's outermost atom lies at a depth of 0.0 Å for Ge and 0.3 Å for Al", "hse06_gap_eV": 0.79, "r2scan_rvv10_gap_without_spin_orbit_coupling_eV": 0.7, "spin_orbit_coupling_included": true, "bare_ionisation_energy_eV": 4.71, "bare_electron_affinity_eV": 3.92}, "film": {"formula": "BiNbO4", "space_group": "Pnna", "lattice_lengths_A": [5.681, 11.672, 4.98], "face": "(010)", "cells_in_the_ending": 1, "outer_planes_before_relaxing": "Bi, O₂ at 1.2 Å, O₂ at 2.2 Å, Nb₂ at 2.9 Å (the cut goes through a plane of Bi₂, and leaves it partly filled, with Bi)", "on_the_relaxed_bare_face": "each element's outermost atom lies at a depth of 0.0 Å for Bi, 0.4 Å for O and 2.1 Å for Nb", "note": "The lattice lengths are the unstrained crystal's, and the bare levels the strained film's.", "hse06_gap_eV": 4.03, "r2scan_rvv10_gap_without_spin_orbit_coupling_eV": 3.42, "spin_orbit_coupling_included": true, "bare_ionisation_energy_eV": 6.02, "bare_electron_affinity_eV": 1.99}, "fit": "2 cells of BiNbO₄(010) on 1 of Al₆Ge₅(10-11), with [10-1] along [1-10-1], in 58.1 Å² and 162 atoms; the film is strained by +2.2% and +0.5% in the plane and −1.0% along its normal", "values": {"valence_offset_eV": -2.91, "conduction_offset_eV": 0.33, "work_of_separation_J_per_m2": 2.11, "shortest_distance_across_A": 1.76, "interface_dipole_eV": -1.6, "alignment": "straddling (type I), with the lower conduction edge in Al₆Ge₅ and the higher valence edge in Al₆Ge₅"}, "standard_errors": {}, "definitions": {"valence_offset_eV": "The film's valence edge less the substrate's.", "conduction_offset_eV": "The film's conduction edge less the substrate's.", "work_of_separation_J_per_m2": "The energy to part the interface into two relaxed slabs, with the film still strained.", "shortest_distance_across_A": "The shortest distance between an atom of the substrate and one of the film.", "interface_dipole_eV": "How far joining raises the film's levels against the substrate's, from where a common vacuum level puts them."}, "search": ["the learned potential PET-MAD, with D3's dispersion, relaxed 32 placings, and has a work of separation of 2.31 J/m² for this one", "Al₆Ge₅ ends, before relaxing and in one cell of its face, in Al, AlGe at 0.8 Å, AlGe at 1.3 Å, Ge at 2.0 Å (the cut goes through a plane of Al₂, and leaves it partly filled, with Al)", "BiNbO₄ ends, before relaxing and in one cell of its face, in Bi, O₂ at 1.2 Å, O₂ at 2.2 Å, Nb₂ at 2.9 Å (the cut goes through a plane of Bi₂, and leaves it partly filled, with Bi)"], "other_endings": [], "bonding": "shortest distance across 1.76 Å (O–Al, the film's atom first); contacts within 1.17 times their covalent radii and 0.7 Å of both atoms' shortest: O–Al 10.3 per nm² at 1.76–1.81 Å, Bi–Ge 6.9 per nm² at 2.77–3.10 Å, Bi–Al 3.4 per nm² at 2.84–2.93 Å", "structure": {"cell_A": [[7.649, 0.0, 0.0], [-0.878, 7.598, 0.0], [0.0, 0.0, 60.48]], "symbols": "Al Al Ge Ge Al Ge Al Ge Ge Al Al Al Al Ge Ge Al Ge Al Ge Ge Al Al Al Al Ge Ge Al Ge Al Ge Ge Al Al Al Al Ge Ge Al Ge Al Ge Ge Al Al Al Al Ge Ge Al Ge Al Ge Ge Al Al Al Al Ge Ge Al Ge Al Ge Ge Al Al Bi O O O O Nb Nb O O O O Bi Bi O O O O Nb Nb O O O O Bi Bi O O O O Nb Nb O O O O Bi Bi O O O O Nb Nb O O O O Bi Bi O O O O Nb Nb O O O O Bi Bi O O O O Nb Nb O O O O Bi Bi O O O O Nb Nb O O O O Bi Bi O O O O Nb Nb O O O O Bi", "substrate_atoms": 66, "positions_from_the_learned_potential_A": [[6.13, 3.39, 8.2], [4.46, 6.59, 8.34], [6.7, 1.05, 7.82], [3.73, 4.06, 8.14], [1.03, 0.56, 9.24], [-0.39, 5.58, 9.03], [5.07, 4.87, 10.21], [2.4, 2.59, 9.83], [3.46, 6.91, 10.64], [6.18, 1.14, 10.39], [0.39, 3.79, 10.78], [1.08, 6.36, 11.17], [3.82, 1.62, 11.68], [5.85, 3.26, 11.98], [0.32, 0.43, 12.1], [4.15, 5.34, 12.61], [1.82, 4.62, 13.0], [1.3, 2.21, 13.6], [5.86, 6.58, 13.81], [3.54, 0.97, 14.13], [5.13, 3.05, 14.35], [-0.06, 5.07, 14.78], [2.44, 6.19, 15.0], [5.78, 0.61, 15.43], [-0.28, 2.69, 15.64], [4.17, 4.68, 15.97], [1.96, 1.45, 16.17], [0.56, 6.63, 16.77], [5.87, 5.84, 17.37], [2.91, 3.27, 17.57], [5.26, 0.32, 17.9], [7.15, 2.14, 18.11], [1.22, 4.81, 18.54], [2.04, 7.43, 18.76], [4.64, 2.5, 19.2], [6.53, 4.32, 19.41], [1.22, 1.37, 19.73], [5.04, 6.4, 19.94], [2.7, 5.61, 20.54], [2.18, 3.19, 21.14], [6.74, 7.56, 21.34], [4.42, 1.96, 21.67], [6.01, 4.04, 21.88], [0.82, 6.05, 22.31], [3.32, 7.17, 22.53], [6.66, 1.59, 22.96], [0.6, 3.67, 23.17], [5.05, 5.67, 23.5], [2.83, 2.44, 23.7], [2.34, 0.04, 24.34], [6.74, 6.89, 24.92], [3.74, 4.27, 25.07], [6.07, 1.3, 25.37], [0.51, 3.15, 25.62], [2.03, 5.88, 26.11], [3.87, 0.76, 26.64], [5.74, 3.54, 26.53], [-0.28, 5.4, 26.94], [1.93, 2.15, 27.39], [5.53, 7.29, 27.53], [3.3, 6.39, 28.38], [3.47, 4.08, 27.62], [0.24, 1.31, 29.0], [5.45, 2.04, 28.57], [7.22, 2.72, 31.0], [2.94, 6.77, 30.87], [7.33, 2.27, 52.66], [4.5, 0.33, 51.99], [1.58, 1.62, 52.13], [0.8, 6.7, 50.95], [7.05, 1.15, 50.89], [1.55, 0.82, 50.38], [5.2, 0.81, 50.26], [6.67, 4.85, 49.63], [1.2, 2.92, 49.62], [5.56, 1.73, 48.5], [0.65, 0.5, 48.61], [7.31, 2.31, 47.43], [-0.54, 6.33, 47.43], [1.19, 6.87, 46.28], [7.0, 0.52, 46.28], [0.13, 3.79, 45.2], [5.65, 5.71, 45.21], [6.11, 0.2, 44.54], [2.29, 0.2, 44.53], [6.09, 1.92, 43.86], [-0.31, 7.6, 43.86], [3.18, 0.52, 42.8], [5.01, 6.86, 42.79], [-0.11, 2.53, 41.65], [6.87, 6.1, 41.65], [4.46, 0.52, 40.5], [1.75, 1.78, 40.5], [0.68, 6.73, 39.44], [7.07, 1.04, 39.42], [1.53, 0.84, 38.76], [5.35, 0.84, 38.76], [6.63, 4.85, 38.09], [1.11, 2.92, 38.08], [5.58, 1.78, 37.02], [0.63, 0.52, 37.02], [7.31, 2.31, 35.87], [-0.54, 6.33, 35.87], [1.19, 6.91, 34.7], [6.92, 0.49, 34.78], [-0.02, 4.31, 33.66], [5.24, 5.79, 33.69], [5.98, 0.2, 33.02], [2.09, 0.36, 33.06], [6.31, 1.98, 32.33], [-0.42, 7.5, 32.42], [2.95, 0.7, 31.25], [4.6, 6.98, 31.36], [-0.51, 6.18, 29.65], [3.07, 6.07, 52.66], [0.23, 4.13, 51.99], [4.97, 5.42, 52.13], [5.06, 2.9, 50.95], [2.78, 4.95, 50.89], [4.93, 4.62, 50.38], [0.94, 4.61, 50.26], [3.29, 1.05, 49.63], [4.59, 6.72, 49.62], [1.3, 5.53, 48.5], [4.04, 4.3, 48.61], [3.05, 6.11, 47.43], [3.72, 2.53, 47.43], [5.45, 3.07, 46.28], [2.74, 4.32, 46.28], [3.52, 7.59, 45.2], [2.27, 1.91, 45.21], [1.85, 4.0, 44.54], [5.68, 4.0, 44.53], [1.83, 5.71, 43.86], [3.96, 3.8, 43.86], [6.57, 4.32, 42.8], [1.62, 3.06, 42.79], [3.28, 6.33, 41.65], [3.49, 2.31, 41.65], [0.2, 4.32, 40.5], [5.14, 5.58, 40.5], [4.94, 2.93, 39.44], [2.81, 4.84, 39.42], [4.91, 4.64, 38.76], [1.09, 4.64, 38.76], [3.25, 1.05, 38.09], [4.49, 6.72, 38.08], [1.32, 5.58, 37.02], [4.02, 4.32, 37.02], [3.05, 6.11, 35.87], [3.72, 2.53, 35.87], [5.43, 3.12, 34.69], [2.67, 4.34, 34.72], [4.27, 0.41, 33.68], [1.84, 2.07, 33.73], [1.7, 4.16, 33.04], [5.52, 4.1, 33.0], [2.05, 5.86, 32.15], [3.78, 3.64, 32.33], [6.29, 4.23, 31.23], [1.22, 3.21, 31.41], [3.33, 2.68, 30.29]], "relaxed_positions_A": [[6.13, 3.39, 8.2], [4.46, 6.59, 8.34], [6.7, 1.05, 7.82], [3.73, 4.06, 8.14], [1.03, 0.56, 9.24], [-0.39, 5.58, 9.03], [5.07, 4.87, 10.21], [2.4, 2.59, 9.83], [3.46, 6.91, 10.64], [6.18, 1.14, 10.39], [0.39, 3.79, 10.78], [1.08, 6.36, 11.17], [3.82, 1.62, 11.68], [5.85, 3.26, 11.98], [0.32, 0.43, 12.1], [4.15, 5.34, 12.61], [1.82, 4.62, 13.0], [1.3, 2.21, 13.6], [5.86, 6.58, 13.81], [3.54, 0.97, 14.13], [5.13, 3.05, 14.35], [-0.06, 5.07, 14.78], [2.44, 6.19, 15.0], [5.78, 0.61, 15.43], [-0.28, 2.69, 15.64], [4.17, 4.68, 15.97], [1.96, 1.45, 16.17], [0.56, 6.63, 16.77], [5.87, 5.84, 17.37], [2.91, 3.27, 17.57], [5.26, 0.32, 17.9], [7.15, 2.14, 18.11], [1.22, 4.81, 18.54], [2.04, 7.43, 18.76], [4.64, 2.5, 19.2], [6.53, 4.32, 19.41], [1.22, 1.37, 19.73], [5.04, 6.4, 19.94], [2.7, 5.61, 20.54], [2.18, 3.19, 21.14], [6.74, 7.56, 21.34], [4.42, 1.96, 21.67], [6.01, 4.04, 21.88], [0.82, 6.05, 22.31], [3.32, 7.17, 22.53], [6.66, 1.59, 22.96], [0.6, 3.67, 23.17], [5.05, 5.67, 23.5], [2.83, 2.44, 23.7], [2.34, 0.04, 24.34], [6.75, 6.87, 24.97], [3.65, 4.32, 25.07], [6.09, 1.27, 25.35], [0.53, 3.21, 25.65], [1.95, 5.92, 26.16], [3.89, 0.8, 26.67], [5.69, 3.5, 26.43], [-0.35, 5.36, 26.99], [1.9, 2.14, 27.42], [5.46, 7.17, 27.63], [3.15, 6.45, 28.4], [3.48, 4.16, 27.64], [0.16, 1.32, 29.01], [5.35, 2.07, 28.52], [7.21, 2.68, 31.06], [2.87, 6.77, 30.9], [7.31, 2.28, 52.67], [4.48, 0.35, 52.01], [1.56, 1.63, 52.15], [0.78, 6.71, 50.97], [7.03, 1.16, 50.91], [1.53, 0.83, 50.4], [5.18, 0.83, 50.28], [6.65, 4.87, 49.65], [1.18, 2.93, 49.64], [5.54, 1.74, 48.52], [0.63, 0.52, 48.63], [7.29, 2.32, 47.44], [-0.56, 6.35, 47.45], [1.17, 6.88, 46.3], [6.98, 0.53, 46.3], [0.11, 3.81, 45.22], [5.63, 5.73, 45.22], [6.09, 0.21, 44.56], [2.27, 0.21, 44.55], [6.07, 1.93, 43.88], [-0.33, 7.61, 43.88], [3.16, 0.53, 42.81], [4.99, 6.88, 42.81], [-0.13, 2.55, 41.66], [6.85, 6.12, 41.67], [4.44, 0.53, 40.52], [1.73, 1.79, 40.52], [0.66, 6.74, 39.46], [7.05, 1.06, 39.44], [1.51, 0.85, 38.78], [5.33, 0.85, 38.78], [6.61, 4.86, 38.11], [1.09, 2.94, 38.1], [5.56, 1.79, 37.04], [0.61, 0.53, 37.04], [7.29, 2.32, 35.89], [-0.56, 6.35, 35.89], [1.17, 6.9, 34.73], [6.89, 0.5, 34.83], [-0.03, 4.32, 33.74], [5.25, 5.8, 33.74], [5.94, 0.17, 33.05], [2.08, 0.39, 33.09], [6.26, 1.98, 32.38], [-0.45, 7.55, 32.47], [2.94, 0.71, 31.33], [4.53, 6.97, 31.42], [-0.53, 6.15, 29.7], [3.05, 6.08, 52.67], [0.22, 4.15, 52.01], [4.95, 5.43, 52.15], [5.04, 2.91, 50.97], [2.76, 4.96, 50.91], [4.91, 4.63, 50.4], [0.92, 4.63, 50.28], [3.27, 1.07, 49.65], [4.57, 6.73, 49.64], [1.28, 5.54, 48.52], [4.02, 4.32, 48.63], [3.03, 6.12, 47.44], [3.7, 2.55, 47.45], [5.43, 3.08, 46.3], [2.72, 4.33, 46.3], [3.5, 7.61, 45.22], [2.25, 1.93, 45.22], [1.83, 4.01, 44.56], [5.66, 4.01, 44.55], [1.81, 5.73, 43.88], [3.94, 3.81, 43.88], [6.55, 4.33, 42.81], [1.6, 3.08, 42.81], [3.26, 6.34, 41.66], [3.47, 2.32, 41.67], [0.18, 4.33, 40.52], [5.12, 5.59, 40.52], [4.92, 2.94, 39.46], [2.79, 4.86, 39.44], [4.89, 4.65, 38.78], [1.07, 4.65, 38.78], [3.23, 1.06, 38.11], [4.47, 6.74, 38.1], [1.3, 5.59, 37.04], [4.0, 4.33, 37.04], [3.03, 6.12, 35.89], [3.7, 2.55, 35.89], [5.42, 3.11, 34.72], [2.67, 4.34, 34.78], [4.25, 0.42, 33.77], [1.83, 2.08, 33.82], [1.68, 4.17, 33.08], [5.48, 4.09, 33.01], [2.01, 5.87, 32.2], [3.77, 3.69, 32.38], [6.31, 4.21, 31.28], [1.18, 3.19, 31.52], [3.23, 2.71, 30.17]], "largest_force_eV_per_A": 0.048}, "notes_on_the_results": {"warnings": ["Alone, the slab of Al₆Ge₅ has states deep in its gap, as a face that isn't fully reconstructed does. Its bare levels, the dipole and the work may therefore be far from a real surface's, and so may the line-up where the crystals hardly bond.", "BiNbO₄'s bare levels, and so the dipole, are those of its partly filled plane, and may be far from a real surface's. So may the line-up, where the crystals hardly bond.", "The joined cell has next to no gap in r²SCAN, so the offsets depend on how the states there are filled.", "The joined cell has rearranged, moving an atom of Al in Al₆Ge₅ by 2.9 Å, and another search could end elsewhere.", "The crystals have begun to react or mix, and the values include that. These atoms have lost at least half of their shortest bonds to their own crystal, and are bonded to the other: 1 Al of Al₆Ge₅ (from Ge to O), 1 Bi of BiNbO₄ (from O to Ge) and 1 O of BiNbO₄ (from Bi to Al).", "Alone, the slab of Al₆Ge₅ has rearranged, moving an atom of Al by 2.1 Å. Its bare levels are that slab's, and the work is measured against it.", "The comparison with measurements had no search of the whole zone, and took every spin–orbit shift from r²SCAN, so it doesn't test how the edges of BiNbO₄ are found here."]}, "run_times": ["structure search with the learned potential PET-MAD and D3 (162 atoms): 655 s on 16 vCPUs (AMD EPYC).", "r²SCAN+rVV10 potentials and edges of a bulk crystal in our DFT code, 2 runs (22 to 24 atoms): 6 to 7 s each on 16 vCPUs (AMD EPYC).", "HSE06 band edges of a bulk crystal in our DFT code, 2 runs (22 to 24 atoms): 8 s each on 60 vCPUs (AMD EPYC).", "r²SCAN+rVV10 relaxation of a slab in our DFT code, 3 runs (66 to 162 atoms): 36 to 781 s each on 16 vCPUs (AMD EPYC, Intel Xeon).", "r²SCAN+rVV10 single point of a slab in our DFT code, 3 runs (66 to 162 atoms): 38 to 543 s each on 16 vCPUs (AMD EPYC, Intel Xeon).", "HSE06 band edges of Al₆Ge₅, at listed points and over the zone, in our DFT code (22 atoms): 22 s on 16 vCPUs (AMD EPYC).", "HSE06 band edges of BiNbO₄, at listed points and over the zone, in our DFT code (24 atoms): 23 s on 16 vCPUs (Intel Xeon).", "HSE06 band edges of BiNbO₄ over the zone, without and with spin–orbit coupling, each started from r²SCAN, in our DFT code (24 atoms): 399 s on 16 vCPUs (Intel Xeon)."]}